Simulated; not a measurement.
{"formula": "LaIr6Sn4", "space_group": "P-6m2", "property": "orbital make-up of the electronic states", "method": {"name": "r²SCAN, with Löwdin's projections of the states", "program": "our DFT code", "known_error": "In our tests on 61 crystals, our DFT code and VASP agreed within 0.05 eV on a centre and 1 point on a share nine times in ten, but another choice of orbitals often changes a share by 10 to 60% of itself, and typically moves a centre by 0.1 eV, or by 0.3 for an early metal's d and 0.7 for a metal's p."}, "notes": ["Our DFT code projects the states on free atoms' orbitals, made orthogonal by Löwdin's method, and our own script averages over energy, so counts and shares are approximate.", "A shell's centre is the mean energy of the middle 80% of its filled states, over all its element's atoms, and its marks are the means around their 10% and 90% points. Its count includes its share of the bonds, so a formally empty shell has one too.", "Energies are from the Fermi level, and states are counted down to −12 eV, or −17 for La 5d, Sn 5s and Sn 5p. A shell may have gaps between its marks, so its centre is a mean and needn't be a level. Weight in a distant band can pull a mark far out, and the centre too.", "Densities of states are of both spins, and are converged to about 5%, except beside narrow peaks and in dips. Those at the Fermi level are averaged over about 0.1 eV, so beside a steep edge they take in its tail.", "The rest of the states lies in shells that aren't named, such as most elements' outer s, or in no orbital, as between the atoms. Most metals' empty p shells aren't projected on, so their neighbours' counts and shares take in part of that weight.", "The d shell of La is wide enough to take in part of the neighbours' states, so its weight in the filled states and at the Fermi level can be too high.", "The f shell of La is empty in the free atom, so its count is mixed in from other states, and its weight in the filled states and at the Fermi level depends much on the projection.", "These states are calculated without spin–orbit coupling, which would split Ir 5d and Sn 5p."], "values": {"filled_shells": {"La 5d": {"electrons_per_atom": 2.1, "centre_eV": -2.85, "lower_mark_eV": -7.3, "upper_mark_eV": -0.7}, "La 4f": {"electrons_per_atom": 0.2, "centre_eV": -1.79, "lower_mark_eV": -4.5, "upper_mark_eV": -0.4}, "Ir 5d": {"electrons_per_atom": 8.2, "centre_eV": -2.64, "lower_mark_eV": -5.0, "upper_mark_eV": -0.9}, "Sn 5s": {"electrons_per_atom": 1.3, "centre_eV": -8.49, "lower_mark_eV": -10.5, "upper_mark_eV": -3.5}, "Sn 5p": {"electrons_per_atom": 2.6, "centre_eV": -4.16, "lower_mark_eV": -7.1, "upper_mark_eV": -1.4}}, "states_at_the_fermi_level_per_eV_per_atom": 0.38, "mean_states_per_eV_per_atom_in_ranges_from_the_fermi_level": {"−1.5 to 0 eV": 0.87, "−0.3 to 0 eV": 0.44, "0 to 0.3 eV": 0.37, "0 to 1.5 eV": 0.4}, "shares_at_the_fermi_level_percent": {"Ir 5d": 69, "Sn 5p": 11, "La 5d": 8, "Sn 5s": 4, "La 4f": 1, "the rest": 6}, "states_at_the_fermi_level_per_eV_per_atom_of_its_element": {"La 5d": 0.33, "La 4f": 0.056, "Ir 5d": 0.48, "Sn 5s": 0.047, "Sn 5p": 0.12}}, "structure": {"cell": {"a": 7.562, "c": 4.145}, "sites": [["La", "1a", 0, 0, 0], ["Ir", "3j", 0.5351, 0.4649, 0], ["Ir", "3k", 0.2033, 0.7967, 0.5], ["Sn", "1c", "1/3", "2/3", 0], ["Sn", "3k", 0.8046, 0.1954, 0.5]], "relaxed_in": "r²SCAN", "starting_structure": "a guess, made by putting other elements into a known structure and scaling its cell"}, "ground_state": {"method": "r²SCAN", "program": "our DFT code", "energy_above_hull_meV_per_atom": 124, "magnetic_order": "none"}, "notes_on_the_results": {"notes": ["Within 1.5 eV of the Fermi level the density of states, per eV and atom and averaged over about 0.1 eV, is highest (1.62) at −1.20 eV. Within 1.5 eV of the Fermi level it is lowest (0.21) at +1.30 eV."]}, "run_times": {"this_property": ["Our DFT code, r²SCAN single point with density of states (11 atoms, 324 k-points, 1,600-point k-mesh for the density of states): 56 s on 16 vCPUs (Intel Xeon)."]}}